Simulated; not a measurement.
{"formula": "SnAs2O4", "space_group": "P2_1/c", "property": "orbital make-up of the electronic states", "method": {"name": "r²SCAN, with Löwdin's projections of the states", "program": "our DFT code", "known_error": "In our tests on 61 crystals, our DFT code and VASP agreed within 0.05 eV on a centre and 1 point on a share nine times in ten, but another choice of orbitals often changes a share by 10 to 60% of itself, and typically moves a centre by 0.1 eV, or by 0.3 for an early metal's d and 0.7 for a metal's p."}, "notes": ["Our DFT code projects the states on free atoms' orbitals, made orthogonal by Löwdin's method, and our own script averages over energy, so counts and shares are approximate.", "A shell's centre is the mean energy of the middle 80% of its filled states, over all its element's atoms, and its marks are the means around their 10% and 90% points. Its count includes its share of the bonds, so a formally empty shell has one too.", "What a shell has below the lowest energy that is counted, as in the 2s bands of N, O and F, is left out, so its count can be short.", "Energies are from the valence-band top, and states are counted down to −12 eV, or −17 for Sn 5s and As 4s. A shell may have gaps between its marks, so its centre is a mean and needn't be a level. Weight in a distant band can pull a mark far out, and the centre too.", "The shares of the highest filled and the lowest empty state are means over any states that are degenerate with them. Those within 0.3 eV can differ, since a flatter band nearby can outweigh that state.", "The rest of the states lies in shells that aren't named, such as most elements' outer s, or in no orbital, as between the atoms.", "These states are calculated without spin–orbit coupling, which would split Sn 5p.", "The remaining notes are on the crystal's structure and ground state.", "The gap in r²SCAN is typically 20 to 30% too narrow, by our tests."], "structure": {"cell": {"a": 7.123, "b": 11.925, "c": 6.046, "beta": 112.58}, "sites": [["Sn", "4e", 0.0084, 0.1614, 0.0778], ["As", "4e", 0.2905, 0.0875, 0.7112], ["As", "4e", 0.3767, 0.643, 0.0085], ["O", "4e", 0.1753, 0.1977, 0.5116], ["O", "4e", 0.1785, 0.7276, 0.8163], ["O", "4e", 0.2149, 0.524, 0.9913], ["O", "4e", 0.4504, 0.5988, 0.7655]], "relaxed_in": "r²SCAN", "starting_structure": "a guess, made by putting other elements into another crystal's structure, and relaxing or resizing it with learned potentials"}, "values": {"filled_shells": {"Sn 5s": {"electrons_per_atom": 1.7, "centre_eV": -4.12, "lower_mark_eV": -8.0, "upper_mark_eV": -0.5}, "Sn 5p": {"electrons_per_atom": 1.1, "centre_eV": -3.46, "lower_mark_eV": -6.7, "upper_mark_eV": -0.7}, "As 4s": {"electrons_per_atom": 1.3, "centre_eV": -8.01, "lower_mark_eV": -12.0, "upper_mark_eV": -1.7}, "As 4p": {"electrons_per_atom": 1.7, "centre_eV": -4.76, "lower_mark_eV": -7.4, "upper_mark_eV": -1.7}, "O 2p": {"electrons_per_atom": 4.9, "centre_eV": -4.24, "lower_mark_eV": -8.0, "upper_mark_eV": -1.9}}, "shares_within_0.3_eV_of_the_valence_band_top_percent": {"O 2p": 41, "Sn 5s": 36, "Sn 5p": 15, "As 4s": 4, "As 4p": 2, "the rest": 2}, "shares_within_0.3_eV_of_the_conduction_band_bottom_percent": {"As 4p": 42, "Sn 5p": 28, "O 2p": 10, "As 4s": 2, "Sn 5s": 1, "the rest": 18}, "shares_of_the_highest_filled_state_percent": {"O 2p": 42, "Sn 5s": 39, "Sn 5p": 13, "As 4s": 3, "As 4p": 1, "the rest": 1}, "shares_of_the_lowest_empty_state_percent": {"Sn 5p": 44, "As 4p": 30, "O 2p": 7, "As 4s": 2, "Sn 5s": 1, "the rest": 17}}, "ground_state": {"method": "r²SCAN", "program": "our DFT code", "energy_above_hull_meV_per_atom": 93, "magnetic_order": "none"}, "run_times": {"this_property": ["Our DFT code, r²SCAN single point with density of states (28 atoms, 60 k-points, 450-point k-mesh for the density of states): 71 s on 16 vCPUs (AMD EPYC)."]}}